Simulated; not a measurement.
{"formula": "Au2P7", "space_group": "C2/m", "property": "effective masses", "method": {"name": "r²SCAN without spin–orbit coupling or phonons, as the bare bands' conductivity masses, averaged over each edge's carriers at 300 K", "program": "The DFT code and BoltzTraP2 26.3.1", "known_error": "In our tests against HSE06 with spin–orbit coupling, r²SCAN's mean masses were 8% off for the electrons of 12 semiconductors and 13% off for the holes of nine, which were mostly too light."}, "notes": ["A carrier's mass is the harmonic mean over directions.", "The distance to the next band is the least at one k-point, among the states within 0.1 eV of the edge.", "Spin–orbit coupling on its heavy atoms can change the masses markedly."], "values": {"electron_mass_mₑ": 0.6, "electron_masses_by_direction_mₑ": {"at 9° from a": 0.32, "along b": 0.89, "at 9° from the normal to the ab plane": 1.3}, "electron_density_of_states_mass_mₑ": 2.1, "effective_density_of_conduction_states_at_300_K_per_cm3": 7.9e+19, "conduction_bottom_at": "Γ", "distance_to_the_next_conduction_band_eV": 0.05, "hole_mass_mₑ": 0.44, "hole_masses_by_direction_mₑ": {"at 9° from a": 0.3, "at 9° from the normal to the ab plane": 0.42, "along b": 1.0}, "hole_density_of_states_mass_mₑ": 0.5, "effective_density_of_valence_states_at_300_K_per_cm3": 8.8e+18, "valence_top_at": "Γ", "distance_to_the_next_valence_band_eV": 0.39}, "structure": {"cell": {"a": 13.214, "b": 7.509, "c": 15.033, "beta": 108.65}, "sites": [["Au", "4i", 0.0593, 0, 0.3012], ["Au", "4i", 0.155, 0, 0.9736], ["Au", "4i", 0.2713, 0, 0.5715], ["Au", "4i", 0.4184, 0, 0.2063], ["P", "4i", 0.116, 0, 0.8025], ["P", "4i", 0.2372, 0, 0.3999], ["P", "4i", 0.3518, 0, 0.0393], ["P", "4i", 0.4662, 0, 0.6344], ["P", "8j", 0.0127, 0.2565, 0.5758], ["P", "8j", 0.0901, 0.273, 0.0218], ["P", "8j", 0.1263, 0.3479, 0.1725], ["P", "8j", 0.1892, 0.247, 0.6258], ["P", "8j", 0.2042, 0.2344, 0.7789]], "relaxed_in": "r²SCAN", "starting_structure": "a guess, made by putting other elements into another crystal's structure, and relaxing or resizing it with learned potentials"}, "ground_state": {"method": "r²SCAN", "program": "dft", "energy_above_hull_meV_per_atom": 18, "magnetic_order": "none"}, "notes_on_the_results": {"notes": ["The remaining notes are on the crystal's structure and ground state.", "At its size, the gap in r²SCAN is typically 20 to 40% too narrow, by our tests, and can be under half the real one."]}, "run_times": {"this_property": ["r²SCAN single point with band energies, 7 runs (36 atoms, 32 k-points): from 7 s (bands at 1 k-point) to 1.8 min (bands at 320 k-points) on 16 vCPUs (AMD EPYC), summing to 6.7 min.", "BoltzTraP2, band interpolation and Boltzmann transport (36 atoms, 8 bands, 695 irreducible k-points): 12 s on 4 vCPUs (AMD EPYC).", "Together these used 1.8 vCPU-hours."]}}